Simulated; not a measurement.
{"property": "nucleation of a metal on a surface: a small cluster, flat against heaped", "metal": "Bi", "atoms": 2, "substrate": "monolayer h-BN", "series": ["Bi clusters on monolayer h-BN, by the number of atoms", "Clusters of 2 atoms on monolayer h-BN, by the metal", "Clusters of 2 Bi atoms, by the substrate"], "slab": "It's one free-standing layer. Its cell has 50 atoms.", "method": "Plane-wave PAW DFT, with a dipole correction, a 2×2 k-mesh and 0.03 eV of Gaussian smearing, from which the energies are extrapolated to none. r²SCAN+rVV10 (cutoff 510 eV) chose the structures. PBEsol (510 eV) and rev-vdW-DF2 (510 eV) relaxed those again wherever they give a value, with no wider search. Each of these has its own lattice constant. HSE06+D3(BJ) (510 eV) gives single points on r²SCAN+rVV10's structures. In the DFT code each final energy had a search for lower electronic states with collinear spins, which doesn't try every magnetic order. There is no spin–orbit, zero-point or thermal term, and no vibrations were calculated. The free atom is in each method's lowest state, which needn't be the real atom's.", "search": "The learned potentials PET-MAD-S v1.6.0 and PET-OMat-S v1.0.0 (with D3) and a third one relaxed 350 random, grown and altered starts, and any that split or came within 4.3 Å of its periodic image was dropped. r²SCAN+rVV10 at 450 eV on a 1×1 k-mesh shifted off Γ began to relax 9 of their low structures, and went on with 5, of which 3 had the full settings. A potential also chose some of the relaxations' steps, but every structure here ends on DFT's own forces (at most 0.06 eV/Å, or 0.08 in the other relaxed methods).", "definitions": "A cluster is heaped if an atom sits on top of others, or stands over 1.2 Å above one and clearly further from the slab, so an upright one counts. Any other is called flat, and can be tilted, puckered or even three-dimensional. Either may be a saddle. One under which a bond of the slab has parted counts apart, as reacted. Reactions, alloying and defects weren't searched for. But for their difference, the energies are of the lower of flat and heaped, and a positive binding is a gain.", "known_errors": "This method missed our own marks against measurements. In r²SCAN+rVV10, dimers' binding on metals had a median error of 47% (0.09 eV; always guessing the measured median gives 34%), too strong in 6 of 14, with the right sign in 10 of 11 changes over 0.1 eV. Lone atoms' binding, nearly all on metals, had a median error of 26% (0.53 eV; always guessing the measured median gives 15%), too strong in 21 of 26, with the right sign in 48 of 62 changes over 0.1 eV. Whether the flat cluster of six is the lower gave the observed wetting in 50 of 59 pairs, and wrongly said 'wets' in 9 and 'does not wet' in 0, while guessing that metals alone are wetted gets 50. No nitride, silica or passivated face was among these. A search of twice the effort from another seed, on 25 random pairs of this sort, ended over 0.1 eV lower for 8 of 129 structures and as much higher for 1 (by at most 1.2 eV, or 11% of that one's binding against free atoms). It found 6 forms that the first hadn't, and missed 3. With a denser mesh (and a metal one layer thicker) or a wider sheet, the binding per atom of 12 clusters of four against free atoms moved by at most 0.09 eV (2%). Heaped less flat moved by at most 0.11 eV (10% of its mean size), but for one case whose new search missed the lowest heap, by 2.0 eV.", "energies_eV": {"binding per atom, against lone adatoms": {"r²SCAN+rVV10": 1.11, "PBEsol": 1.54, "rev-vdW-DF2": 1.45, "HSE06+D3(BJ)": 1.15}, "binding of the last atom, against a lone adatom": {"r²SCAN+rVV10": 2.23, "PBEsol": 3.08, "rev-vdW-DF2": 2.91, "HSE06+D3(BJ)": 2.31}, "binding per atom, against free atoms": {"r²SCAN+rVV10": 1.29, "PBEsol": 1.59, "rev-vdW-DF2": 1.64, "HSE06+D3(BJ)": 1.42}}, "agreement_on_the_sign": {"binding per atom, against lone adatoms": "all 4 methods agree"}, "forms_not_found": {"heaped": "Of the heaped structures that r²SCAN+rVV10 followed, 1 became flat."}, "structures_in_r²SCAN+rVV10": {"surface_cell_ang": [[12.5, 0.0], [6.25, 10.82]], "flat": {"shape": "a line", "raised_atoms": 0, "distances_between_neighbours_ang": [2.67], "each_atom's_nearest_in_the_slab_ang": ["N 3.68", "N 3.69"], "heights_over_the_clean_slab's_highest_atom_but_H_ang": [3.61, 3.63], "largest_move_of_a_slab_atom_but_H_ang": 0.06, "bader_charge_e": 0.05, "atoms'_Hirshfeld_moments_muB": [0.8, -0.8], "moment_of_the_cell_muB": 0.0, "highest_filled_and_lowest_empty_level_on_the_mesh_from_the_vacuum_eV": [-5.53, -3.21], "binding_within_the_cluster_lifted_off_and_frozen_eV": 2.24, "binding_of_that_frozen_cluster_to_the_slab_eV": 0.34, "distance_to_its_periodic_image_ang": 9.8, "atoms_from_its_middle_ang": ["Bi -0.64 1.17 -0.01", "Bi 0.64 -1.17 0.01"], "nearest_slab_atoms_ang": ["N -0.63 1.06 -3.68", "N 0.62 -1.10 -3.68", "B -0.63 2.50 -3.65", "B 1.87 -1.83 -3.65", "B -0.63 -1.82 -3.66", "B -1.88 0.34 -3.66", "B 0.62 0.34 -3.68"]}}, "states_in_HSE06+D3(BJ)": {"flat": {"moment_of_the_cell_muB": 0.0, "highest_filled_and_lowest_empty_level_on_the_mesh_from_the_vacuum_eV": [-5.66, -3.1]}, "clean slab": {"band_edges_from_the_vacuum_on_a_3x3_mesh_through_Gamma_eV": [-6.57, -0.9]}}, "lone_adatom": {"binding_against_the_free_atom_eV": {"r²SCAN+rVV10": 0.18, "PBEsol": 0.05, "rev-vdW-DF2": 0.18, "HSE06+D3(BJ)": 0.27}, "in_r²SCAN+rVV10": {"each_atom's_nearest_in_the_slab_ang": ["B 3.86"], "heights_over_the_clean_slab's_highest_atom_but_H_ang": [3.58], "largest_move_of_a_slab_atom_but_H_ang": 0.03, "bader_charge_e": 0.03, "atoms'_Hirshfeld_moments_muB": [2.8], "moment_of_the_cell_muB": 3.0, "highest_filled_and_lowest_empty_level_on_the_mesh_from_the_vacuum_eV": [-5.41, -2.76]}}, "free_atom's_unpaired_electrons": {"r²SCAN+rVV10": 3.0, "PBEsol": 3.0, "rev-vdW-DF2": 3.0, "HSE06+D3(BJ)": 3.0}, "clean_slab_in_r²SCAN+rVV10": {"band_edges_from_the_vacuum_on_a_3x3_mesh_through_Gamma_eV": [-6.04, -0.84]}, "run_times": ["relaxations with a learned potential, and not DFT, 5 runs (51 to 52 atoms): 1 to 5 s each on one shared H100.", "search for a cluster's structures on the learned potential PET-MAD-S v1.6.0, 2 runs (51 to 52 atoms): 136 to 284 s each on 8 vCPUs (AMD EPYC).", "search for a cluster's structures on the learned potential PET-OMat-S v1.0.0, 2 runs (51 to 52 atoms): 110 to 403 s each on 8 vCPUs (AMD EPYC).", "r²SCAN+rVV10 points of a first look at a cluster, in the DFT code, 7 runs (51 to 52 atoms): 74 to 339 s each on 8 vCPUs (AMD EPYC 9755, Intel Xeon).", "r²SCAN+rVV10 points of a first look at a cluster (first steps chosen on PET-MAD-S v1.6.0, corrected to them), in the DFT code, 3 runs (51 to 52 atoms): 112 to 229 s each on 8 vCPUs (AMD EPYC, AMD EPYC 9755).", "r²SCAN+rVV10 points of a first look at a cluster (first steps chosen on PET-OMat-S v1.0.0, corrected to them), in the DFT code, 7 runs (51 to 52 atoms): 73 to 204 s each on 8 vCPUs (AMD EPYC, Intel Xeon).", "r²SCAN+rVV10 points that relax a cluster (first steps chosen on PET-MAD-S v1.6.0, corrected to them), in the DFT code, 2 runs (52 atoms): 37 to 68 s each on 8 vCPUs (AMD EPYC).", "r²SCAN+rVV10 points that relax a cluster, in the DFT code, 2 runs (52 atoms): 42 to 149 s each on 8 vCPUs (AMD EPYC, Intel Xeon).", "r²SCAN+rVV10 points that relax a cluster (first steps chosen on PET-OMat-S v1.0.0, corrected to them), in the DFT code, 2 runs (51 to 52 atoms): 36 to 319 s each on 8 vCPUs (AMD EPYC 9755, Intel Xeon).", "r²SCAN+rVV10 points that relax a cluster, with the search for lower states (first steps chosen on PET-MAD-S v1.6.0, corrected to them), in the DFT code, 2 runs (52 atoms): 256 to 515 s each on 16 vCPUs (AMD EPYC, Intel Xeon 6975P-C).", "r²SCAN+rVV10 points that relax a cluster, with the search for lower states, in the DFT code, 4 runs (51 to 52 atoms): 157 to 488 s each on 16 vCPUs (AMD EPYC, AMD EPYC 9755, Intel Xeon 6975P-C).", "PBEsol points that relax a cluster, with the search for lower states (first steps chosen on PET-MAD-S v1.6.0, corrected to them), in the DFT code (52 atoms): 78 s on 16 vCPUs (Intel Xeon 6975P-C).", "rev-vdW-DF2 points that relax a cluster, with the search for lower states (first steps chosen on PET-MAD-S v1.6.0, corrected to them), in the DFT code (52 atoms): 208 s on 16 vCPUs (Intel Xeon).", "HSE06+D3(BJ) single point of a cluster on its slab, with the search for lower states, in the DFT code, 2 runs (51 to 52 atoms): 399 to 562 s each on 32 vCPUs (AMD EPYC, AMD EPYC 9755).", "r²SCAN+rVV10 single points of a cluster lifted off its slab, with the search for lower states, in the DFT code (2 atoms): 92 s on 8 vCPUs (AMD EPYC).", "r²SCAN+rVV10 scan of a sheet's lattice constant in the DFT code (2 atoms): 7 s on 8 vCPUs (AMD EPYC).", "r²SCAN+rVV10 relaxation of a clean slab (50 atoms): 45 s on 16 vCPUs (AMD EPYC).", "test of whether clusters break a slab's bonds, on the learned potential PET-MAD-S v1.6.0 (54 atoms): 132 s on 4 vCPUs (AMD EPYC).", "test of whether clusters break a slab's bonds, on the learned potential PET-OMat-S v1.0.0 (54 atoms): 169 s on 4 vCPUs (AMD EPYC).", "drawing of a cluster's random starts, 14 runs (51 to 56 atoms): 3 to 4 s each on 4 vCPUs (AMD EPYC, Intel Xeon).", "PBEsol scan of a sheet's lattice constant in the DFT code (2 atoms): 7 s on 8 vCPUs (AMD EPYC).", "PBEsol relaxation of a clean slab, 2 runs (50 atoms): 6 to 28 s each on 16 vCPUs (AMD EPYC).", "PBEsol points that relax a cluster, with the search for lower states, in the DFT code (51 atoms): 98 s on 16 vCPUs (Intel Xeon).", "rev-vdW-DF2 scan of a sheet's lattice constant in the DFT code (2 atoms): 8 s on 8 vCPUs (AMD EPYC).", "rev-vdW-DF2 relaxation of a clean slab, 2 runs (50 atoms): 8 to 46 s each on 16 vCPUs (AMD EPYC).", "rev-vdW-DF2 points that relax a cluster, with the search for lower states, in the DFT code (51 atoms): 72 s on 16 vCPUs (AMD EPYC).", "r²SCAN+rVV10 single point of a clean slab, with the search for lower states, in the DFT code (50 atoms): 43 s on 16 vCPUs (AMD EPYC).", "r²SCAN+rVV10 states of a free atom in the DFT code (1 atoms): 66 s on 8 vCPUs (AMD EPYC).", "r²SCAN+rVV10 single point of a clean slab, for its band edges, in the DFT code (50 atoms): 10 s on one H200.", "PBEsol single point of a clean slab, with the search for lower states, in the DFT code (50 atoms): 32 s on 16 vCPUs (AMD EPYC).", "PBEsol states of a free atom in the DFT code (1 atoms): 16 s on 8 vCPUs (AMD EPYC).", "rev-vdW-DF2 single point of a clean slab, with the search for lower states, in the DFT code (50 atoms): 36 s on 16 vCPUs (AMD EPYC).", "rev-vdW-DF2 states of a free atom in the DFT code (1 atoms): 38 s on 8 vCPUs (AMD EPYC).", "HSE06+D3(BJ) single point of a clean slab, with the search for lower states, in the DFT code (50 atoms): 21 s on one H100.", "HSE06+D3(BJ) states of a free atom in the DFT code (1 atoms): 33 s on 8 vCPUs (AMD EPYC).", "HSE06+D3(BJ) single point of a clean slab, for its band edges, in the DFT code (50 atoms): 11 s on one H200."]}